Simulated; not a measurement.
{"formula": "Sc2Pd3In5", "space_group": "Cmc2_1", "property": "Bader charges", "method": {"name": "r²SCAN, with Bader's analysis of the density", "program": "our DFT code", "known_error": "In our tests on over 100 crystals, our DFT code's and VASP's mean charges of an element differed by 0.01 e in the median, and by about 0.3 e at most, in perchlorates, where our DFT code's match a calculation with all the electrons."}, "notes": ["Sites are numbered by element in the order of the structure's list, and are given only where an element's atoms differ by 0.05 e or more.", "A Bader charge is not an oxidation state: in a salt it's usually smaller, and in an alloy it also counts how the atoms share the space.", "Our own script averages the atoms' charges, and gives any maximum of the density on a bond between two like atoms of a non-metal or metalloid to those atoms.", "Electrons between the atoms, as in an electride, count as an atom's unless the density has a maximum there."], "structure": {"cell": {"a": 4.402, "b": 26.256, "c": 7.057}, "sites": [["Sc", "4a", 0, 0.0227, 0], ["Sc", "4a", 0, 0.3231, 0.114], ["Pd", "4a", 0, 0.1104, 0.7664], ["Pd", "4a", 0, 0.2746, 0.6196], ["Pd", "4a", 0, 0.4574, 0.7721], ["In", "4a", 0, 0.0958, 0.3782], ["In", "4a", 0, 0.2067, 0.9049], ["In", "4a", 0, 0.2063, 0.3311], ["In", "4a", 0, 0.3778, 0.5271], ["In", "4a", 0, 0.4462, 0.1641]], "relaxed_in": "r²SCAN", "starting_structure": "a guess, made by putting other elements into a known structure and scaling its cell"}, "values": {"mean_charges_e": {"Sc": 1.56, "Pd": -1.2, "In": 0.1}, "charges_of_unlike_sites_e": {"Sc1": 1.6, "Sc2": 1.51, "Pd1": -1.24, "Pd2": -1.05, "Pd3": -1.3, "In1": 0.07, "In2": 0.16, "In3": -0.05, "In4": 0.3, "In5": 0.0}, "mean_basin_volumes_Å3": {"Sc": 12.9, "Pd": 23.1, "In": 21.7}}, "ground_state": {"method": "r²SCAN", "program": "our DFT code", "energy_above_hull_meV_per_atom": 60, "magnetic_order": "none"}, "run_times": {"this_property": ["Our DFT code, r²SCAN single point with Bader charges (20 atoms, 288 k-points): 55 s on 16 vCPUs (Intel Xeon)."]}}